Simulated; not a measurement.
{"material": "Ccce AuSn₄(001) on P-3m1 La₂O₃(0001)", "family": "metals on semiconductors and insulators", "design": {"substrate": "La2O3", "film": "AuSn4", "fit": 1}, "method": "One abrupt interface between two stoichiometric slabs in vacuum, at 0 K, with the film strained to the substrate. Indices are on the axes of each space group's standard setting. Each crystal was relaxed beforehand in r²SCAN+rVV10 in VASP. The learned potential PET-MAD ranked its faces and endings, and with D3 chose the arrangement, and but for magnetic metals and some other magnets set the film's thinning and inner displacements and each slab's far face, which DFT holds as they are. r²SCAN+rVV10 in our DFT code (PAW, 480 eV, dipole correction) relaxed up to 6 Å on each side of the interface, and the same atoms of each slab alone, for up to three pairs of endings. The values are those of the pair with the highest work of separation less the cost of its two cuts, which is the potential's less what the bare slabs gain in DFT. Band edges are those of the unstrained bulk crystals in HSE06, plus any spin–orbit shift from r²SCAN in VASP, lined up by the atoms' potentials in each slab's middle, and followed to the interface along any field there.", "check_against_measurements": {"summary": "The barriers were compared with published measurements on 249 pairs, whatever face was measured and with a pair's two barriers related by its measured gap, and were 0.45 eV off for electrons and 0.53 for holes (root mean square), with the largest misses on wide gaps. Their differences between two substrates under one metal beat predicting none, though for electrons only narrowly without the gaps of over 5 eV, but those between two metals on one substrate didn't: they were 0.44 eV off against 0.38, though 70% of those measured at 0.2 eV or more had the right sign. The works were compared with those of 62 pairs, mostly from liquid drops on ceramics or glass and then raised by 28% (the median by which the solid metals' calculated surface energies exceed their liquids' measured surface tensions), and were 0.76 J/m² too high on average, most of all on nitrides, SiC and diamond, and their differences were worse than predicting none (1.04 against 0.54 J/m²). The dipole is unchecked. Where two metals' barriers were calculated to differ by 0.65 eV or more, the measured difference was typically a third of that, so a ranking of metals is the calculation's, and may not hold in real contacts. The 25 electron barriers that were calculated at 0.6 eV or less, with 1.5 eV or more for holes, were 0.5 eV too low on average. About a fifth of the library was added after this comparison: most of its magnets, ordered alloys and semimetals, every crystal of over 24 atoms, and those with Pr, Nd or a noble gas. Eleven electron barriers with those metals, seven of them Cr's, were then 0.77 eV off, or 0.43 without Cr on BN, which was 2.2 eV too low. Three more were stopped unfinished.", "properties": {"electron barrier": {"bar": "missed, with an error in a change of substrate of 0.63 eV, against a bar of 0.40 and 1.31 for predicting no change", "least_change_taken_as_resolved": "0.65 eV"}, "hole barrier": {"bar": "missed, with an error in a change of substrate of 0.80 eV, against a bar of 0.40 and 1.71 for predicting no change", "least_change_taken_as_resolved": "0.8 eV"}}, "failed": {"a barrier's change between two metals on one substrate": "an error of 0.44 eV, against a bar of 0.40 and 0.38 for predicting no change", "work of separation": "an error in a change of 1.04 J/m², against a bar of 0.45 and 0.54 for predicting no change"}}, "known_limit": "Against measurements of liquid metals on crystals with a gap, this method's works of separation did worse than predicting no change. They are those of ideal, clean faces, and can be many times the measured ones, above all on diamond, SiC and nitrides.", "warnings": ["Nothing tests how far the two crystals would react in time, or whether this interface could be grown. Other faces, endings or oxygen contents can give very different values."], "substrate": {"formula": "La2O3", "space_group": "P-3m1", "lattice_lengths_A": [3.924, 3.924, 6.077], "face": "(0001)", "cells_in_the_ending": 1, "outer_planes_before_relaxing": "O, La at 0.7 Å, O at 2.1 Å", "on_the_relaxed_bare_face": "each element's outermost atom lies at a depth of 0.0 Å for O and 0.6 Å for La", "hse06_gap_eV": 5.27, "r2scan_rvv10_gap_without_spin_orbit_coupling_eV": 4.18, "spin_orbit_coupling_included": true, "bare_ionisation_energy_eV": 6.37, "bare_electron_affinity_eV": 1.09}, "film": {"formula": "AuSn4", "space_group": "Ccce", "lattice_lengths_A": [6.533, 11.803, 6.516], "face": "(001)", "cells_in_the_ending": 1, "outer_planes_before_relaxing": "Sn₂, Au at 1.1 Å, Sn₂ at 2.2 Å", "on_the_relaxed_bare_face": "each element's outermost atom lies at a depth of 0.0 Å for Sn and 1.2 Å for Au", "note": "The lattice lengths are the unstrained crystal's, and the bare levels the strained film's.", "bare_work_function_eV": 4.29}, "fit": "1 cell of AuSn₄(001) on 3 of La₂O₃(0001), with [110] along [1-100], in 40.0 Å² and 65 atoms; the film is strained by +4.0% and −0.3% in the plane and −1.7% along its normal", "values": {"electron_barrier_eV": 2.39, "hole_barrier_eV": 2.88, "work_of_separation_J_per_m2": 0.62, "shortest_distance_across_A": 2.12, "interface_dipole_eV": 0.8}, "standard_errors": {}, "definitions": {"electron_barrier_eV": "The substrate's conduction edge less the Fermi level.", "hole_barrier_eV": "The Fermi level less the substrate's valence edge.", "work_of_separation_J_per_m2": "The energy to part the interface into two relaxed slabs, with the film still strained.", "shortest_distance_across_A": "The shortest distance between an atom of the substrate and one of the film.", "interface_dipole_eV": "How far joining raises the film's levels against the substrate's, from where a common vacuum level puts them."}, "search": ["the learned potential PET-MAD, with D3's dispersion, relaxed 32 placings, and has a work of separation of 0.75 J/m² for this one", "La₂O₃ ends, before relaxing and in one cell of its face, in O, La at 0.7 Å, O at 2.1 Å", "AuSn₄ ends, before relaxing and in one cell of its face, in Sn₂, Au at 1.1 Å, Sn₂ at 2.2 Å"], "other_endings": [], "bonding": "shortest distance across 2.12 Å (Sn–O, the film's atom first); contacts within 1.17 times their covalent radii and 0.7 Å of both atoms' shortest: Sn–O 2.5 per nm² at 2.12 Å, Sn–La 5.0 per nm² at 3.42–3.74 Å", "structure": {"cell_A": [[0.0, 6.797, 0.0], [-5.886, -3.398, 0.0], [0.0, 0.0, 43.2]], "symbols": "O La O La O O La O La O O La O La O O La O La O O La O La O O La O La O O La O La O O La O La O O La O La O Sn Sn Au Sn Sn Sn Sn Au Sn Sn Sn Sn Au Sn Sn Sn Sn Au Sn Sn", "substrate_atoms": 45, "positions_from_the_learned_potential_A": [[-3.93, 2.26, 6.6], [-1.96, 1.13, 7.23], [-3.92, 0.01, 8.76], [-3.93, 2.26, 10.26], [-1.96, 1.13, 10.93], [-3.92, 2.27, 12.7], [-1.96, 1.13, 13.35], [-3.92, 0.0, 14.85], [-3.92, 2.27, 16.34], [-1.96, 1.13, 16.99], [-3.96, 2.23, 18.77], [-1.98, 1.1, 19.43], [-3.58, -0.32, 20.98], [-3.85, 2.24, 22.7], [-1.96, 1.05, 23.22], [-0.0, 2.26, 6.6], [-3.93, 4.53, 7.23], [-5.88, -3.39, 8.76], [-0.0, 2.26, 10.26], [-3.92, 4.53, 10.93], [-0.0, 2.27, 12.7], [-3.92, -2.27, 13.35], [0.0, 0.0, 14.85], [-0.0, 2.27, 16.34], [-3.92, -2.27, 16.99], [-0.02, 2.34, 18.82], [-3.94, 4.52, 19.45], [-0.06, 0.36, 20.91], [-0.11, 2.21, 22.32], [-4.01, -2.21, 23.4], [-1.96, 5.66, 6.6], [-0.0, 4.53, 7.23], [-1.96, 3.4, 8.76], [-1.96, 5.66, 10.26], [-5.88, 1.13, 10.93], [-1.96, 5.66, 12.7], [-0.0, 4.53, 13.35], [-1.96, 3.4, 14.85], [-1.96, 5.66, 16.34], [-0.0, 4.53, 16.99], [-1.91, 5.62, 18.77], [-5.87, 1.17, 19.47], [-2.36, 3.19, 21.15], [-1.99, -1.13, 22.48], [-5.82, 1.16, 22.04], [-1.37, -0.47, 36.6], [-3.53, 1.84, 36.6], [-2.46, 4.09, 35.45], [-5.23, -2.56, 34.8], [-5.57, 0.55, 34.81], [-2.18, -0.75, 33.49], [-2.74, 2.12, 33.5], [-5.4, 2.38, 32.54], [-4.2, -1.96, 31.49], [-0.72, 3.33, 31.5], [-1.25, -0.26, 30.39], [-3.66, 1.63, 30.39], [-2.39, 4.1, 29.28], [-5.11, -2.51, 28.53], [-5.62, 0.42, 28.27], [-2.17, -0.72, 27.08], [-2.61, 2.31, 27.04], [-5.31, 2.55, 26.31], [-4.42, -1.81, 25.43], [-0.64, 3.71, 25.3]], "relaxed_positions_A": [[-3.93, 2.26, 6.6], [-1.96, 1.13, 7.23], [-3.92, 0.01, 8.76], [-3.93, 2.26, 10.26], [-1.96, 1.13, 10.93], [-3.92, 2.27, 12.7], [-1.96, 1.13, 13.35], [-3.92, 0.0, 14.85], [-3.92, 2.27, 16.34], [-1.96, 1.13, 16.99], [-3.96, 2.23, 18.78], [-1.98, 1.1, 19.43], [-3.62, -0.26, 20.98], [-3.84, 2.25, 22.62], [-1.95, 1.08, 23.18], [-0.0, 2.26, 6.6], [-3.93, 4.53, 7.23], [-5.88, -3.39, 8.76], [-0.0, 2.26, 10.26], [-3.92, 4.53, 10.93], [0.0, 2.27, 12.7], [-3.92, -2.27, 13.35], [0.0, 0.0, 14.85], [0.0, 2.27, 16.34], [-3.92, -2.27, 16.99], [-0.02, 2.34, 18.84], [-3.93, 4.52, 19.45], [-0.03, 0.29, 20.92], [-0.08, 2.22, 22.31], [-3.99, -2.21, 23.38], [-1.96, 5.66, 6.6], [-0.0, 4.53, 7.23], [-1.96, 3.4, 8.76], [-1.96, 5.66, 10.26], [-5.88, 1.13, 10.93], [-1.96, 5.66, 12.7], [0.0, 4.53, 13.35], [-1.96, 3.4, 14.85], [-1.96, 5.66, 16.34], [0.0, 4.53, 16.99], [-1.91, 5.63, 18.78], [-5.87, 1.17, 19.49], [-2.3, 3.22, 21.09], [-1.97, -1.1, 22.48], [-5.83, 1.15, 22.11], [-1.42, -0.49, 36.61], [-3.59, 1.81, 36.62], [-2.52, 4.06, 35.47], [-5.29, -2.58, 34.82], [-5.63, 0.52, 34.83], [-2.24, -0.77, 33.51], [-2.8, 2.09, 33.51], [-5.46, 2.36, 32.55], [-4.26, -1.99, 31.51], [-0.78, 3.31, 31.51], [-1.31, -0.28, 30.41], [-3.72, 1.6, 30.41], [-2.44, 4.09, 29.26], [-5.19, -2.52, 28.58], [-5.63, 0.39, 28.31], [-2.22, -0.7, 27.12], [-2.64, 2.32, 27.03], [-5.36, 2.55, 26.35], [-4.41, -1.84, 25.42], [-0.63, 3.69, 25.34]], "largest_force_eV_per_A": 0.021}, "run_times": ["structure search with the learned potential PET-MAD and D3 (65 atoms): 149 s on 16 vCPUs (AMD EPYC).", "r²SCAN+rVV10 potentials and edges of a bulk crystal in our DFT code (5 atoms): 6 s on 16 vCPUs (AMD EPYC).", "HSE06 band edges of a bulk crystal in our DFT code (5 atoms): 7 s on 16 vCPUs (AMD EPYC).", "r²SCAN+rVV10 relaxation of a slab in our DFT code, 3 runs (20 to 65 atoms): 38 to 242 s each on 16 vCPUs (AMD EPYC).", "r²SCAN+rVV10 single point of a slab in our DFT code, 3 runs (20 to 65 atoms): 24 to 136 s each on 16 vCPUs (AMD EPYC)."]}